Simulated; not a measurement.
{"formula": "RbCe2S4", "space_group": "Pnma", "property": "Bader charges", "method": {"name": "r²SCAN+rVV10, with Bader's analysis of the density", "program": "our DFT code", "known_error": "In our tests on over 100 crystals, our DFT code's and VASP's mean charges of an element differed by 0.01 e in the median, and by about 0.3 e at most, in perchlorates, where our DFT code's match a calculation with all the electrons."}, "notes": ["Sites are numbered by element in the order of the structure's list, and are given only where an element's atoms differ by 0.05 e or more.", "A Bader charge is not an oxidation state: in a salt it's usually smaller, and in an alloy it also counts how the atoms share the space.", "Our own script averages the atoms' charges, and gives any maximum of the density on a bond between two like atoms of a non-metal or metalloid to those atoms.", "Electrons between the atoms, as in an electride, count as an atom's unless the density has a maximum there.", "The remaining notes are on the crystal's structure and ground state.", "r²SCAN leaves the 4f electron of trivalent Ce at the Fermi level, which can make an insulator a metal. A partly filled 4f shell has several states in r²SCAN, and a calculation can end in one that is up to 0.1 eV per atom above the lowest.", "r²SCAN+rVV10 can give a metal moments that are too large, or that the real one lacks, and can choose the wrong order."], "caution": "The crystal's structure or ground state is in some doubt; see the notes after the results.", "structure": {"cell": {"a": 12.524, "b": 4.173, "c": 14.846}, "sites": [["Rb", "4c", 0.2451, 0.25, 0.1587], ["Ce", "4c", 0.0718, 0.25, 0.3915], ["Ce", "4c", 0.0768, 0.25, 0.8953], ["S", "4c", 0.0712, 0.25, 0.5766], ["S", "4c", 0.2908, 0.25, 0.8425], ["S", "4c", 0.381, 0.25, 0.5146], ["S", "4c", 0.4815, 0.25, 0.2833]], "relaxed_in": "r²SCAN+rVV10", "starting_structure": "a guess, made by putting other elements into another crystal's structure, and relaxing or resizing it with learned potentials"}, "values": {"mean_charges_e": {"Rb": 0.81, "Ce": 1.97, "S": -1.19}, "charges_of_unlike_sites_e": {"S1": -1.17, "S2": -1.22, "S3": -1.17, "S4": -1.19}, "mean_basin_volumes_Å3": {"Rb": 26.3, "Ce": 19.6, "S": 32.1}}, "ground_state": {"method": "r²SCAN+rVV10", "program": "our DFT code", "energy_above_hull_meV_per_atom": 14, "magnetic_order": "ferrimagnetic", "kind_of_order_is_decided_in_this_method": false}, "notes_on_the_results": {"notes": ["The remaining notes are on the crystal's structure and ground state.", "The magnetic order is undecided, since the lowest states are too close to rank with confidence.", "The ground state's Fermi level lies less than 0.1 eV above a gap of about 1.0 eV, with 4 electrons between them for every 28 atoms, and less than 0.1 eV below a gap of about 0.6 eV, with 4 holes between them for every 28 atoms."]}, "run_times": {"this_property": ["Our DFT code, r²SCAN+rVV10 single point with Bader charges (28 atoms, 120 k-points, spin-polarised): 43 s on 16 vCPUs (AMD EPYC)."]}}